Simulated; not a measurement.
{"formula": "InTa3Se6", "space_group": "P6_3/mcm", "property": "Bader charges", "method": {"name": "r²SCAN+rVV10, with Bader's analysis of the density", "program": "our DFT code", "known_error": "In our tests on over 100 crystals, our DFT code's and VASP's mean charges of an element differed by 0.01 e in the median, and by about 0.3 e at most, in perchlorates, where our DFT code's match a calculation with all the electrons."}, "notes": ["A Bader charge is not an oxidation state: in a salt it's usually smaller, and in an alloy it also counts how the atoms share the space.", "Our own script averages the atoms' charges, and gives any maximum of the density on a bond between two like atoms of a non-metal or metalloid to those atoms.", "Electrons between the atoms, as in an electride, count as an atom's unless the density has a maximum there.", "The values leave out spin–orbit coupling."], "values": {"mean_charges_e": {"In": 0.75, "Ta": 1.57, "Se": -0.91}, "mean_basin_volumes_Å3": {"In": 30.2, "Ta": 14.2, "Se": 28.3}}, "structure": {"cell": {"a": 5.992, "c": 15.98}, "sites": [["In", "2b", 0, 0, 0], ["Ta", "2a", 0, 0, 0.25], ["Ta", "4c", "1/3", "2/3", 0.25], ["Se", "12k", 0.3345, 0, 0.1464]], "relaxed_in": "r²SCAN+rVV10", "starting_structure": "a guess, made by putting other elements into another crystal's structure, and relaxing or resizing it with learned potentials"}, "ground_state": {"method": "r²SCAN+rVV10", "program": "our DFT code", "energy_above_hull_meV_per_atom": 4, "magnetic_order": "none"}, "notes_on_the_results": {"notes": ["The basins leave out 2% of the cell, where the density is under 0.001 electrons per bohr³."]}, "run_times": {"this_property": ["Our DFT code, r²SCAN+rVV10 single point with Bader charges (20 atoms, 324 k-points): 31 s on 16 vCPUs (Intel Xeon)."]}}